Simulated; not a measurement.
{"formula": "Nb3Te5", "space_group": "P1", "property": "Bader charges", "method": {"name": "r²SCAN+rVV10, with Bader's analysis of the density", "program": "our DFT code", "known_error": "In our tests on over 100 crystals, our DFT code's and VASP's mean charges of an element differed by 0.01 e in the median, and by about 0.3 e at most, in perchlorates, where our DFT code's match a calculation with all the electrons."}, "notes": ["Sites are numbered by element in the order of the structure's list, and are given only where an element's atoms differ by 0.05 e or more.", "A Bader charge is not an oxidation state: in a salt it's usually smaller, and in an alloy it also counts how the atoms share the space.", "Our own script averages the atoms' charges, and gives any maximum of the density on a bond between two like atoms of a non-metal or metalloid to those atoms.", "Electrons between the atoms, as in an electride, count as an atom's unless the density has a maximum there.", "The values leave out spin–orbit coupling."], "caution": "The crystal's structure or ground state is in some doubt; see the notes after the results.", "values": {"mean_charges_e": {"Nb": 1.13, "Te": -0.68}, "charges_of_unlike_sites_e": {"Nb1": 1.12, "Nb2": 1.23, "Nb3": 1.12, "Nb4": 1.11, "Nb5": 1.13, "Nb6": 1.1, "Te1": -0.73, "Te2": -0.7, "Te3": -0.62, "Te4": -0.7, "Te5": -0.76, "Te6": -0.61, "Te7": -0.62, "Te8": -0.73, "Te9": -0.73, "Te10": -0.61}, "mean_basin_volumes_Å3": {"Nb": 16.2, "Te": 31.1}}, "structure": {"cell": {"a": 6.515, "b": 7.964, "c": 8.819, "alpha": 107.95, "beta": 97.16, "gamma": 105.7}, "sites": [["Nb", "1a", 0, 0, 0], ["Nb", "1a", 0.0754, 0.3041, 0.7901], ["Nb", "1a", 0.196, 0.3879, 0.4086], ["Nb", "1a", 0.4077, 0.7843, 0.8021], ["Nb", "1a", 0.6023, 0.1874, 0.1958], ["Nb", "1a", 0.8089, 0.5806, 0.5998], ["Te", "1a", 0.0375, 0.6484, 0.9202], ["Te", "1a", 0.1075, 0.9411, 0.689], ["Te", "1a", 0.2314, 0.0307, 0.3035], ["Te", "1a", 0.3094, 0.3582, 0.1041], ["Te", "1a", 0.4586, 0.4277, 0.7085], ["Te", "1a", 0.5075, 0.7443, 0.4968], ["Te", "1a", 0.6367, 0.83, 0.1066], ["Te", "1a", 0.6937, 0.1499, 0.8901], ["Te", "1a", 0.8157, 0.2088, 0.491], ["Te", "1a", 0.9069, 0.5485, 0.2943]], "relaxed_in": "r²SCAN+rVV10", "starting_structure": "a guess, made by putting other elements into another crystal's structure, and relaxing or resizing it with learned potentials"}, "ground_state": {"method": "r²SCAN+rVV10", "program": "our DFT code", "energy_above_hull_meV_per_atom": 46, "magnetic_order": "antiferromagnetic"}, "notes_on_the_results": {"notes": ["The remaining notes are on the crystal's structure and ground state.", "DFT often gives a metal weak moments that the real one lacks, so this one's may not be real.", "Spin–orbit coupling takes the ground state's density of states at the Fermi level from 0.21 to 0.25 per eV per atom."]}, "run_times": {"this_property": ["Our DFT code, r²SCAN+rVV10 single point with Bader charges (32 atoms, 120 k-points, spin-polarised): 45 min on 16 vCPUs (Intel Xeon)."]}}